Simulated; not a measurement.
{"material": "I4/mmm Na₂HgO₂(001) on I-42m Cu₂CdSiTe₄(110)", "family": "junctions of semiconductors and insulators", "design": {"substrate": "Cu2CdSiTe4", "film": "Na2HgO2", "fit": 1}, "method": "One abrupt interface between two stoichiometric slabs in vacuum, at 0 K, with the film strained to the substrate. Indices are on the axes of each space group's standard setting. Each crystal was relaxed beforehand in r²SCAN+rVV10 in VASP. The learned potential PET-MAD ranked its faces and endings, and with D3 chose the arrangement, and but for magnetic metals and some other magnets set the film's thinning and inner displacements and each slab's far face, which DFT holds as they are. r²SCAN+rVV10 in our DFT code (PAW, 480 eV, dipole correction) relaxed up to 6 Å on each side of the interface, and the same atoms of each slab alone, for up to three pairs of endings. The values are those of the pair with the highest work of separation less the cost of its two cuts, which is the potential's less what the bare slabs gain in DFT. Band edges are those of the unstrained bulk crystals in HSE06, plus any spin–orbit shift from r²SCAN in VASP, lined up by the atoms' potentials in each slab's middle, and followed to the interface along any field there.", "check_against_measurements": {"summary": "The valence offsets were compared with published measurements on 103 pairs, whatever face was measured, and the conduction offsets on 40, many of them derived from measured gaps. They were 0.91 and 0.93 eV off (root mean square). Half of the valence offsets were within 0.38 eV, but 19 missed by over 1 eV, and the worst by 3.9 eV. Sorted afterwards, those with a face that is said to be made neutral by a partly filled plane, or with a warning of a field, did no better than predicting no change, and those with a gap of over 6 eV were about 1.2 eV off. The work and the dipole are unchecked. About a fifth of the library was added after this comparison: most of its magnets, ordered alloys and semimetals, every crystal of over 24 atoms, and those with Pr, Nd or a noble gas.", "properties": {"valence offset": {"bar": "missed, with a mean error in a change of 0.92 eV, against a bar of 0.35 and 1.76 for predicting no change", "least_change_taken_as_resolved": "0.95 eV"}, "conduction offset": {"bar": "missed, with a mean error in a change of 0.70 eV, against a bar of 0.35 and 1.42 for predicting no change", "least_change_taken_as_resolved": "0.95 eV"}}}, "known_limit": "Our DFT code often warns that a k-mesh, which is shifted off Γ, lacks the crystal's symmetry. For 107 bulk crystals with that warning, the HSE06 gaps were within 0.1 eV of VASP's. Its effect on the slabs is untested.", "warnings": ["Nothing tests how far the two crystals would react in time, or whether this interface could be grown. Other faces, endings or oxygen contents can give very different values."], "caution": "Some of these results are doubtful; see the notes after them.", "substrate": {"formula": "Cu2CdSiTe4", "space_group": "I-42m", "lattice_lengths_A": [6.119, 6.119, 11.788], "face": "(110)", "cells_in_the_ending": 1, "outer_planes_before_relaxing": "CuTe, CdSiTe₂ at 2.2 Å (the cut goes through a plane of Cu₂Te₂, and leaves it partly filled, with CuTe)", "on_the_relaxed_bare_face": "each element's outermost atom lies at a depth of 0.0 Å for Te, 0.8 Å for Cu, 2.1 Å for Si and 2.8 Å for Cd", "hse06_gap_eV": 1.14, "r2scan_rvv10_gap_without_spin_orbit_coupling_eV": 0.75, "spin_orbit_coupling_included": true, "bare_ionisation_energy_eV": 5.28, "bare_electron_affinity_eV": 4.14}, "film": {"formula": "Na2HgO2", "space_group": "I4/mmm", "lattice_lengths_A": [3.349, 3.349, 13.312], "face": "(001)", "cells_in_the_ending": 1, "outer_planes_before_relaxing": "Na, O at 0.4 Å, Hg at 2.4 Å", "on_the_relaxed_bare_face": "each element's outermost atom lies at a depth of 0.0 Å for Na, 0.3 Å for O and 2.3 Å for Hg", "note": "The lattice lengths are the unstrained crystal's, and the bare levels the strained film's.", "hse06_gap_eV": 2.79, "r2scan_rvv10_gap_without_spin_orbit_coupling_eV": 1.97, "spin_orbit_coupling_included": true, "bare_ionisation_energy_eV": 4.48, "bare_electron_affinity_eV": 1.69}, "fit": "9 cells of Na₂HgO₂(001) on 2 of Cu₂CdSiTe₄(110), with [2-10] along [1-11], in 102.0 Å² and 231 atoms; the film is strained by +3.5% and −2.4% in the plane and +0.1% along its normal", "values": {"valence_offset_eV": -0.66, "conduction_offset_eV": 0.99, "work_of_separation_J_per_m2": 0.29, "shortest_distance_across_A": 1.88, "interface_dipole_eV": -1.46, "alignment": "straddling (type I), with the lower conduction edge in Cu₂CdSiTe₄ and the higher valence edge in Cu₂CdSiTe₄"}, "standard_errors": {}, "definitions": {"valence_offset_eV": "The film's valence edge less the substrate's.", "conduction_offset_eV": "The film's conduction edge less the substrate's.", "work_of_separation_J_per_m2": "The energy to part the interface into two relaxed slabs, with the film still strained.", "shortest_distance_across_A": "The shortest distance between an atom of the substrate and one of the film.", "interface_dipole_eV": "How far joining raises the film's levels against the substrate's, from where a common vacuum level puts them."}, "search": ["the learned potential PET-MAD, with D3's dispersion, relaxed 32 placings, and has a work of separation of 0.37 J/m² for this one", "Cu₂CdSiTe₄ ends, before relaxing and in one cell of its face, in CuTe, CdSiTe₂ at 2.2 Å (the cut goes through a plane of Cu₂Te₂, and leaves it partly filled, with CuTe)", "Na₂HgO₂ ends, before relaxing and in one cell of its face, in Na, O at 0.4 Å, Hg at 2.4 Å"], "other_endings": [], "bonding": "shortest distance across 1.88 Å (O–Cu, the film's atom first); contacts within 1.17 times their covalent radii and 0.7 Å of both atoms' shortest: O–Cu 1.0 per nm² at 1.88 Å, Na–Te 3.9 per nm² at 2.92–3.38 Å, Na–Cu 1.0 per nm² at 3.19 Å", "structure": {"cell_A": [[7.312, 0.0, 0.0], [2.931, 13.952, 0.0], [0.0, 0.0, 60.48]], "symbols": "Cu Te Cd Si Te Te Te Cu Cu Te Cd Si Te Te Te Cu Cu Te Cd Si Te Te Te Cu Cu Te Cd Si Te Te Te Cu Cu Te Cd Si Te Te Te Cu Cu Te Cd Si Te Te Te Cu Cu Te Cd Si Te Te Te Cu Cu Te Cd Si Te Te Te Cu Cu Te Cd Si Te Te Te Cu Cu Te Cd Si Te Te Te Cu Cu Te Cd Si Te Te Te Cu Cu Te Cd Si Te Te Te Cu Na O Hg O Na Na O Hg O Na Na O Hg O Na Na O Hg O Na Na O Hg O Na Na O Hg O Na Na O Hg O Na Na O Hg O Na Na O Hg O Na Na O Hg O Na Na O Hg O Na Na O Hg O Na Na O Hg O Na Na O Hg O Na Na O Hg O Na Na O Hg O Na Na O Hg O Na Na O Hg O Na Na O Hg O Na Na O Hg O Na Na O Hg O Na Na O Hg O Na Na O Hg O Na Na O Hg O Na Na O Hg O Na Na O Hg O Na Na O Hg O Na", "substrate_atoms": 96, "positions_from_the_learned_potential_A": [[4.3, 0.52, 7.97], [6.52, 0.99, 7.15], [3.1, 3.41, 9.97], [7.3, 0.01, 9.27], [2.47, 0.71, 9.55], [5.47, 4.47, 9.1], [6.12, 0.95, 11.35], [6.07, 3.55, 11.42], [6.71, 13.93, 11.63], [1.24, 4.43, 11.77], [7.31, 0.0, 13.73], [2.56, 3.49, 13.73], [5.02, 4.15, 13.73], [2.67, 0.94, 13.73], [1.28, 4.43, 15.72], [3.66, 0.0, 15.89], [6.22, 3.49, 15.89], [6.03, 0.94, 16.07], [2.56, 3.49, 18.06], [7.31, 0.0, 18.06], [2.46, 0.66, 18.06], [5.23, 4.43, 18.06], [6.03, 0.94, 20.04], [6.22, 3.49, 20.22], [3.66, 0.0, 20.22], [1.28, 4.43, 20.4], [7.31, 0.0, 22.38], [2.56, 3.49, 22.38], [5.02, 4.15, 22.38], [2.67, 0.94, 22.38], [1.28, 4.43, 24.37], [3.66, 0.0, 24.55], [6.22, 3.49, 24.55], [6.03, 0.94, 24.72], [2.56, 3.49, 26.71], [7.31, 0.0, 26.71], [2.46, 0.66, 26.71], [5.23, 4.43, 26.71], [6.04, 0.86, 28.73], [6.23, 3.42, 28.87], [6.47, 13.94, 28.96], [1.24, 4.47, 28.98], [3.55, 13.6, 30.41], [2.39, 3.44, 30.98], [4.81, 4.32, 30.82], [2.91, 0.97, 31.23], [1.53, 4.12, 33.21], [6.66, 3.81, 32.28], [2.11, 7.5, 7.97], [4.33, 7.97, 7.15], [8.22, 10.38, 9.97], [5.11, 6.98, 9.27], [7.59, 7.69, 9.55], [3.28, 11.44, 9.1], [3.93, 7.93, 11.35], [3.88, 10.53, 11.42], [1.59, 6.96, 11.63], [6.37, 11.4, 11.77], [5.12, 6.98, 13.73], [7.68, 10.46, 13.73], [2.83, 11.12, 13.73], [7.79, 7.92, 13.73], [6.4, 11.41, 15.72], [8.78, 6.98, 15.89], [4.03, 10.46, 15.89], [3.84, 7.92, 16.07], [7.68, 10.46, 18.06], [5.12, 6.98, 18.06], [7.58, 7.64, 18.06], [3.04, 11.41, 18.06], [3.84, 7.92, 20.04], [4.03, 10.46, 20.22], [8.78, 6.98, 20.22], [6.4, 11.41, 20.4], [5.12, 6.98, 22.38], [7.68, 10.46, 22.38], [2.83, 11.12, 22.38], [7.79, 7.92, 22.38], [6.4, 11.41, 24.37], [8.78, 6.98, 24.55], [4.03, 10.46, 24.55], [3.84, 7.92, 24.72], [7.68, 10.46, 26.71], [5.12, 6.98, 26.71], [7.58, 7.64, 26.71], [3.04, 11.41, 26.71], [3.76, 8.0, 28.63], [4.03, 10.6, 29.0], [8.6, 7.07, 29.05], [6.49, 11.36, 29.01], [5.59, 7.0, 30.43], [7.74, 10.51, 31.07], [2.99, 11.01, 31.37], [7.95, 7.97, 31.39], [6.56, 11.82, 32.78], [4.43, 10.73, 33.54], [3.38, 12.69, 53.33], [5.58, 13.46, 53.01], [8.5, 11.91, 51.02], [8.49, 11.91, 49.04], [3.37, 12.69, 48.68], [8.49, 11.91, 46.75], [3.37, 12.69, 46.38], [3.37, 12.68, 44.39], [3.37, 12.69, 42.39], [8.49, 11.91, 42.02], [3.37, 12.72, 40.07], [5.57, 13.45, 39.75], [8.58, 11.9, 37.82], [8.65, 11.86, 35.85], [3.36, 12.84, 35.32], [1.91, 1.83, 53.33], [4.11, 2.61, 53.01], [7.03, 1.06, 51.02], [7.02, 1.06, 49.04], [1.91, 1.83, 48.68], [7.02, 1.06, 46.75], [1.91, 1.83, 46.38], [1.91, 1.83, 44.39], [1.91, 1.83, 42.39], [7.02, 1.06, 42.02], [1.91, 1.83, 40.1], [4.1, 2.61, 39.75], [7.03, 1.07, 37.73], [7.05, 1.07, 35.74], [1.94, 1.81, 35.36], [4.84, 0.28, 53.33], [7.03, 1.06, 53.01], [5.57, 13.46, 51.02], [5.57, 13.46, 49.04], [4.83, 0.28, 48.68], [5.57, 13.46, 46.75], [4.83, 0.28, 46.38], [4.83, 0.28, 44.39], [4.83, 0.28, 42.39], [5.57, 13.46, 42.02], [4.83, 0.29, 40.1], [7.02, 1.06, 39.72], [5.58, 13.42, 37.77], [5.59, 13.35, 35.79], [4.83, 0.26, 35.33], [3.38, 4.94, 53.33], [5.57, 5.71, 53.01], [1.18, 4.16, 51.02], [1.18, 4.16, 49.04], [3.37, 4.93, 48.68], [1.18, 4.16, 46.75], [3.37, 4.93, 46.38], [3.37, 4.93, 44.39], [3.37, 4.93, 42.39], [1.18, 4.16, 42.02], [3.38, 4.93, 40.1], [5.57, 5.71, 39.72], [1.18, 4.18, 37.83], [1.19, 4.2, 35.86], [3.43, 4.93, 35.45], [6.3, 3.39, 53.33], [1.19, 4.16, 53.01], [4.1, 2.61, 51.02], [4.1, 2.61, 49.04], [6.29, 3.38, 48.68], [4.1, 2.61, 46.75], [6.29, 3.38, 46.38], [6.29, 3.38, 44.39], [6.29, 3.38, 42.39], [4.1, 2.61, 42.02], [6.29, 3.38, 40.1], [1.17, 4.16, 39.8], [4.1, 2.58, 37.76], [4.12, 2.56, 35.78], [6.3, 3.36, 35.4], [4.84, 8.04, 53.33], [7.04, 8.81, 53.01], [2.64, 7.26, 51.02], [2.64, 7.26, 49.04], [4.83, 8.04, 48.68], [2.64, 7.26, 46.75], [4.83, 8.04, 46.38], [4.83, 8.03, 44.39], [4.83, 8.04, 42.39], [2.64, 7.26, 42.02], [4.84, 8.01, 40.05], [7.02, 8.81, 39.77], [2.65, 7.28, 37.75], [2.67, 7.29, 35.77], [4.88, 7.9, 35.3], [7.77, 6.49, 53.33], [2.65, 7.26, 53.01], [5.57, 5.71, 51.02], [5.56, 5.71, 49.04], [7.76, 6.49, 48.68], [5.56, 5.71, 46.75], [7.76, 6.48, 46.38], [7.76, 6.48, 44.39], [7.76, 6.48, 42.39], [5.56, 5.71, 42.02], [7.76, 6.48, 40.1], [2.64, 7.27, 39.73], [5.59, 5.7, 37.74], [5.6, 5.68, 35.75], [7.79, 6.49, 35.35], [6.31, 11.14, 53.33], [8.5, 11.91, 53.01], [4.11, 10.36, 51.02], [4.1, 10.36, 49.04], [6.3, 11.14, 48.68], [4.1, 10.36, 46.75], [6.3, 11.14, 46.38], [6.3, 11.13, 44.39], [6.3, 11.14, 42.39], [4.1, 10.36, 42.02], [6.3, 11.13, 40.06], [8.5, 11.91, 39.8], [4.08, 10.34, 37.38], [4.07, 10.24, 35.33], [6.48, 11.09, 35.6], [9.23, 9.59, 53.33], [4.11, 10.36, 53.01], [7.03, 8.81, 51.02], [7.03, 8.81, 49.04], [9.22, 9.59, 48.68], [7.03, 8.81, 46.75], [9.22, 9.59, 46.38], [9.22, 9.58, 44.39], [9.22, 9.59, 42.39], [7.03, 8.81, 42.02], [9.22, 9.58, 40.07], [4.1, 10.36, 39.36], [7.02, 8.78, 37.79], [7.0, 8.78, 35.81], [9.13, 9.52, 35.22]], "relaxed_positions_A": [[4.3, 0.52, 7.97], [6.52, 0.99, 7.15], [3.1, 3.41, 9.97], [7.3, 0.01, 9.27], [2.47, 0.71, 9.55], [5.47, 4.47, 9.1], [6.12, 0.95, 11.35], [6.07, 3.55, 11.42], [6.71, 13.93, 11.63], [1.24, 4.43, 11.77], [7.31, 0.0, 13.73], [2.56, 3.49, 13.73], [5.02, 4.15, 13.73], [2.67, 0.94, 13.73], [1.28, 4.43, 15.72], [3.66, 0.0, 15.89], [6.22, 3.49, 15.89], [6.03, 0.94, 16.07], [2.56, 3.49, 18.06], [7.31, 0.0, 18.06], [2.46, 0.66, 18.06], [5.23, 4.43, 18.06], [6.03, 0.94, 20.04], [6.22, 3.49, 20.22], [3.66, 0.0, 20.22], [1.28, 4.43, 20.4], [7.31, 0.0, 22.38], [2.56, 3.49, 22.38], [5.02, 4.15, 22.38], [2.67, 0.94, 22.38], [1.28, 4.43, 24.37], [3.66, 0.0, 24.55], [6.22, 3.49, 24.55], [6.03, 0.94, 24.72], [2.56, 3.49, 26.71], [7.31, 0.0, 26.71], [2.46, 0.66, 26.71], [5.23, 4.43, 26.71], [6.03, 0.87, 28.73], [6.23, 3.42, 28.86], [6.49, 13.93, 28.94], [1.23, 4.47, 28.97], [3.51, 13.59, 30.43], [2.39, 3.44, 30.97], [4.82, 4.3, 30.82], [2.88, 0.95, 31.21], [1.54, 4.17, 33.17], [6.66, 3.82, 32.29], [2.11, 7.5, 7.97], [4.33, 7.97, 7.15], [8.22, 10.38, 9.97], [5.11, 6.98, 9.27], [7.59, 7.69, 9.55], [3.28, 11.44, 9.1], [3.93, 7.93, 11.35], [3.88, 10.53, 11.42], [1.59, 6.96, 11.63], [6.37, 11.4, 11.77], [5.12, 6.98, 13.73], [7.68, 10.46, 13.73], [2.83, 11.12, 13.73], [7.79, 7.92, 13.73], [6.4, 11.41, 15.72], [8.78, 6.98, 15.89], [4.03, 10.46, 15.89], [3.84, 7.92, 16.07], [7.68, 10.46, 18.06], [5.12, 6.98, 18.06], [7.58, 7.64, 18.06], [3.04, 11.41, 18.06], [3.84, 7.92, 20.04], [4.03, 10.46, 20.22], [8.78, 6.98, 20.22], [6.4, 11.41, 20.4], [5.12, 6.98, 22.38], [7.68, 10.46, 22.38], [2.83, 11.12, 22.38], [7.79, 7.92, 22.38], [6.4, 11.41, 24.37], [8.78, 6.98, 24.55], [4.03, 10.46, 24.55], [3.84, 7.92, 24.72], [7.68, 10.46, 26.71], [5.12, 6.98, 26.71], [7.58, 7.64, 26.71], [3.04, 11.41, 26.71], [3.75, 8.0, 28.63], [4.01, 10.58, 29.0], [8.63, 7.06, 29.03], [6.46, 11.36, 29.0], [5.55, 6.99, 30.46], [7.74, 10.52, 31.04], [2.99, 11.0, 31.36], [7.93, 7.97, 31.35], [6.56, 11.78, 32.78], [4.42, 10.73, 33.54], [3.38, 12.69, 53.35], [5.58, 13.46, 53.04], [8.5, 11.91, 51.05], [8.49, 11.91, 49.06], [3.38, 12.69, 48.71], [8.5, 11.91, 46.78], [3.38, 12.69, 46.41], [3.38, 12.68, 44.41], [3.38, 12.69, 42.41], [8.5, 11.91, 42.04], [3.38, 12.72, 40.09], [5.57, 13.46, 39.76], [8.59, 11.9, 37.84], [8.64, 11.87, 35.87], [3.36, 12.84, 35.32], [1.92, 1.84, 53.35], [4.11, 2.61, 53.04], [7.03, 1.06, 51.05], [7.03, 1.06, 49.06], [1.91, 1.84, 48.71], [7.03, 1.06, 46.78], [1.91, 1.84, 46.41], [1.91, 1.83, 44.41], [1.91, 1.84, 42.41], [7.03, 1.06, 42.04], [1.91, 1.84, 40.12], [4.1, 2.61, 39.75], [7.04, 1.07, 37.73], [7.04, 1.08, 35.75], [1.94, 1.81, 35.37], [4.84, 0.29, 53.35], [7.04, 1.06, 53.04], [5.58, 13.46, 51.05], [5.57, 13.46, 49.06], [4.83, 0.29, 48.71], [5.57, 13.46, 46.78], [4.83, 0.29, 46.41], [4.83, 0.28, 44.41], [4.83, 0.29, 42.41], [5.57, 13.46, 42.04], [4.83, 0.29, 40.12], [7.03, 1.06, 39.71], [5.57, 13.42, 37.79], [5.58, 13.35, 35.81], [4.83, 0.26, 35.36], [3.38, 4.94, 53.35], [5.58, 5.71, 53.04], [1.18, 4.16, 51.05], [1.18, 4.16, 49.06], [3.37, 4.94, 48.71], [1.18, 4.16, 46.78], [3.37, 4.94, 46.41], [3.37, 4.93, 44.41], [3.37, 4.94, 42.41], [1.18, 4.16, 42.04], [3.38, 4.93, 40.11], [5.57, 5.72, 39.72], [1.18, 4.18, 37.84], [1.19, 4.19, 35.86], [3.43, 4.92, 35.48], [6.31, 3.39, 53.35], [1.19, 4.16, 53.04], [4.11, 2.61, 51.05], [4.1, 2.61, 49.06], [6.3, 3.39, 48.71], [4.1, 2.61, 46.78], [6.3, 3.39, 46.41], [6.3, 3.38, 44.41], [6.3, 3.39, 42.41], [4.1, 2.61, 42.04], [6.29, 3.38, 40.11], [1.18, 4.16, 39.81], [4.1, 2.58, 37.77], [4.11, 2.56, 35.8], [6.3, 3.35, 35.42], [4.85, 8.04, 53.35], [7.04, 8.81, 53.04], [2.65, 7.26, 51.05], [2.64, 7.26, 49.06], [4.84, 8.04, 48.71], [2.64, 7.26, 46.78], [4.84, 8.04, 46.41], [4.84, 8.03, 44.41], [4.84, 8.04, 42.41], [2.64, 7.26, 42.04], [4.84, 8.01, 40.07], [7.02, 8.82, 39.77], [2.65, 7.29, 37.76], [2.66, 7.29, 35.78], [4.87, 7.9, 35.29], [7.77, 6.49, 53.35], [2.65, 7.26, 53.04], [5.57, 5.71, 51.05], [5.57, 5.71, 49.06], [7.76, 6.49, 48.71], [5.57, 5.71, 46.78], [7.76, 6.49, 46.41], [7.76, 6.48, 44.41], [7.76, 6.49, 42.41], [5.57, 5.71, 42.04], [7.77, 6.48, 40.12], [2.64, 7.27, 39.74], [5.59, 5.7, 37.74], [5.6, 5.68, 35.76], [7.78, 6.49, 35.38], [6.31, 11.14, 53.35], [8.51, 11.91, 53.04], [4.11, 10.36, 51.05], [4.11, 10.36, 49.06], [6.3, 11.14, 48.71], [4.11, 10.36, 46.78], [6.3, 11.14, 46.41], [6.3, 11.13, 44.41], [6.3, 11.14, 42.41], [4.11, 10.36, 42.04], [6.29, 11.13, 40.07], [8.5, 11.91, 39.81], [4.08, 10.34, 37.37], [4.07, 10.25, 35.33], [6.48, 11.1, 35.61], [9.23, 9.59, 53.35], [4.12, 10.36, 53.04], [7.04, 8.81, 51.05], [7.03, 8.81, 49.06], [9.23, 9.59, 48.71], [7.03, 8.81, 46.78], [9.23, 9.59, 46.41], [9.23, 9.58, 44.41], [9.23, 9.59, 42.41], [7.03, 8.81, 42.04], [9.23, 9.58, 40.08], [4.1, 10.37, 39.35], [7.01, 8.78, 37.8], [6.99, 8.78, 35.83], [9.13, 9.52, 35.24]], "largest_force_eV_per_A": 0.038}, "notes_on_the_results": {"warnings": ["Cu₂CdSiTe₄'s bare levels, and so the dipole, are those of its partly filled plane, and may be far from a real surface's. So may the line-up, where the crystals hardly bond."]}, "run_times": ["structure search with the learned potential PET-MAD and D3 (231 atoms): 398 s on 16 vCPUs (AMD EPYC).", "r²SCAN+rVV10 potentials and edges of a bulk crystal in our DFT code, 2 runs (5 to 8 atoms): 4 to 8 s each on 16 vCPUs (AMD EPYC).", "HSE06 band edges of a bulk crystal in our DFT code, 2 runs (5 to 8 atoms): 7 to 15 s each on 16 vCPUs (AMD EPYC).", "r²SCAN+rVV10 relaxation of a slab in our DFT code, 3 runs (96 to 231 atoms): 69 to 650 s each on 16 vCPUs (AMD EPYC).", "r²SCAN+rVV10 single point of a slab in our DFT code (231 atoms): 434 s on 60 vCPUs (AMD EPYC).", "r²SCAN+rVV10 single point of a slab in our DFT code, 2 runs (96 to 135 atoms): 69 to 185 s each on 16 vCPUs (AMD EPYC, Intel Xeon)."]}